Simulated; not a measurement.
{"material": "amorphous Si₈₅Ta₁₅ oxynitride with 29% N", "family": "silicate, aluminate and oxynitride glasses", "design": {"Al": 0, "Mg": 0, "Sr": 0, "La": 0, "Y": 0, "Sc": 0, "Ta": 15, "Ti": 0, "nitrogen": 29}, "nominal_atomic_percent": {"Si": 30.23, "Ta": 5.33, "O": 45.75, "N": 18.69}, "method": "One small cell of this glass, which a learned potential quenched from the melt. r²SCAN in the DFT code relaxed the atoms without spin, in a cell whose volume the potential had set, and HSE06 was run on the result. A gap lies between a cell's highest filled and lowest empty levels at Γ, so tail and defect states count. The formation energy is from the elements' crystals and O₂ and N₂ molecules, with no correction. The quench is many orders of magnitude faster than any real melt's, and the glass has no hydrogen or pores, so a deposited film may be denser or lighter. This composition may crystallise, unmix or lose nitrogen when it is really melted.", "check_against_measurements": "None of these values has been checked against measurements.", "atoms_in_the_cell": {"N": 14, "O": 35, "Si": 23, "Ta": 4}, "shows_crystalline_order": false, "formation_energy_ev_per_atom": -2.281, "r2scan_gap_ev": 3.34, "hse06_gap_ev": 4.336, "relaxation": {"converged": true, "steps": 7, "energy_change_ev": -0.196, "largest_force_left_ev_per_angstrom": 0.051}, "structure_from_the_learned_potential": {"cubic_cell_side_angstrom": 10.163, "positions_angstrom": {"N": [[7.757, 9.671, 1.254], [4.319, 8.475, 9.134], [9.864, 0.306, 5.299], [2.132, 0.083, 5.609], [0.898, 8.734, 7.819], [3.225, 6.668, 7.131], [3.81, 6.203, 9.988], [8.316, 7.602, 9.565], [7.395, 0.517, 3.739], [9.959, 3.223, 9.189], [2.149, 3.869, 9.694], [7.12, 7.933, 3.635], [5.968, 7.628, 1.072], [0.734, 8.488, 0.533]], "O": [[7.566, 5.34, 4.994], [1.079, 1.951, 3.731], [5.772, 3.715, 5.915], [1.696, 6.92, 2.734], [1.335, 9.603, 2.993], [0.556, 4.173, 2.762], [0.279, 5.825, 0.301], [5.33, 5.95, 3.714], [1.161, 5.605, 5.226], [3.64, 4.726, 1.938], [7.12, 2.439, 9.163], [6.716, 9.636, 8.715], [8.203, 2.662, 5.159], [8.943, 2.05, 2.236], [8.057, 4.0, 7.285], [1.509, 0.857, 9.225], [0.554, 5.555, 7.939], [8.026, 4.834, 9.69], [3.311, 4.328, 4.551], [5.365, 3.371, 3.376], [4.88, 1.01, 9.597], [4.614, 9.728, 4.614], [3.327, 8.504, 1.571], [6.445, 1.863, 1.415], [7.356, 0.208, 6.2], [3.98, 1.956, 5.318], [4.542, 0.093, 7.142], [9.277, 10.149, 9.238], [4.799, 3.507, 10.091], [6.277, 5.054, 1.394], [8.685, 7.123, 1.796], [1.154, 2.071, 1.221], [0.672, 8.006, 5.466], [5.82, 6.287, 8.384], [6.183, 7.563, 5.824]], "Si": [[7.363, 8.141, 1.988], [5.102, 9.887, 8.635], [3.57, 4.548, 0.233], [6.585, 6.583, 4.571], [3.77, 0.418, 5.747], [1.111, 0.447, 4.261], [0.295, 2.577, 2.468], [0.736, 9.425, 6.276], [7.962, 9.314, 9.694], [5.815, 2.226, 10.129], [0.685, 4.74, 9.325], [4.598, 3.343, 4.833], [0.658, 9.583, 9.277], [1.742, 8.4, 1.972], [7.401, 3.927, 5.829], [8.303, 3.496, 8.8], [5.224, 4.785, 2.568], [4.333, 7.758, 0.547], [4.249, 6.885, 8.411], [9.652, 7.236, 0.46], [8.314, 1.028, 5.116], [7.644, 1.01, 2.13], [1.179, 2.36, 9.801]], "Ta": [[6.821, 6.24, 9.985], [1.412, 6.814, 6.815], [6.421, 9.305, 4.89], [1.885, 5.228, 3.603]]}}, "structure_relaxed_by_dft": {"cubic_cell_side_angstrom": 10.163, "positions_angstrom": {"N": [[7.792, 9.677, 1.263], [4.279, 8.498, 9.158], [9.867, 0.294, 5.263], [2.137, 0.128, 5.608], [0.916, 8.732, 7.804], [3.206, 6.726, 7.125], [3.854, 6.206, 10.001], [8.33, 7.595, 9.596], [7.339, 0.521, 3.759], [9.945, 3.241, 9.175], [2.122, 3.885, 9.738], [7.124, 7.948, 3.672], [6.012, 7.64, 1.069], [0.751, 8.488, 0.536]], "O": [[7.577, 5.33, 4.981], [1.093, 1.963, 3.718], [5.76, 3.744, 5.905], [1.712, 6.911, 2.72], [1.359, 9.601, 2.995], [0.586, 4.167, 2.734], [0.258, 5.812, 0.337], [5.335, 5.934, 3.7], [1.154, 5.589, 5.199], [3.636, 4.735, 1.956], [7.109, 2.461, 9.151], [6.697, 9.616, 8.753], [8.182, 2.636, 5.197], [8.914, 2.054, 2.274], [8.042, 4.034, 7.283], [1.497, 0.873, 9.195], [0.548, 5.61, 7.984], [8.018, 4.853, 9.688], [3.304, 4.295, 4.55], [5.378, 3.366, 3.368], [4.858, 1.037, 9.532], [4.601, 9.693, 4.588], [3.358, 8.515, 1.599], [6.423, 1.829, 1.387], [7.408, 0.16, 6.208], [4.052, 1.933, 5.31], [4.599, 0.017, 7.088], [9.271, 10.134, 9.223], [4.77, 3.497, 10.095], [6.273, 5.03, 1.371], [8.727, 7.138, 1.862], [1.083, 2.036, 1.198], [0.747, 8.019, 5.436], [5.819, 6.351, 8.358], [6.124, 7.516, 5.806]], "Si": [[7.397, 8.156, 2.024], [5.094, 9.881, 8.622], [3.563, 4.557, 0.259], [6.587, 6.569, 4.549], [3.782, 0.398, 5.719], [1.122, 0.457, 4.254], [0.272, 2.569, 2.466], [0.751, 9.431, 6.261], [7.961, 9.3, 9.706], [5.8, 2.23, 10.108], [0.664, 4.752, 9.344], [4.611, 3.341, 4.816], [0.663, 9.582, 9.264], [1.77, 8.402, 1.974], [7.389, 3.926, 5.818], [8.284, 3.527, 8.799], [5.243, 4.772, 2.556], [4.37, 7.778, 0.574], [4.224, 6.919, 8.415], [9.657, 7.239, 0.505], [8.309, 1.003, 5.102], [7.613, 0.995, 2.153], [1.154, 2.364, 9.788]], "Ta": [[6.789, 6.241, 9.963], [1.401, 6.819, 6.809], [6.387, 9.275, 4.977], [1.897, 5.216, 3.6]]}}, "run_times": ["a learned potential's quench at 7 K/ps in LAMMPS, 4 melts to a run, 4 runs (397 to 402 atoms): 3,933 to 5,112 s each on 4 vCPUs (AMD EPYC).", "a learned potential's quench of 6 small cells in LAMMPS (76 atoms): 317 s on 4 vCPUs (AMD EPYC).", "r²SCAN relaxation, 6 runs (76 to 84 atoms): 29 to 123 s each on 16 vCPUs (AMD EPYC, Intel Xeon).", "r²SCAN single point, 6 runs (76 to 84 atoms): 6 to 18 s each on 16 vCPUs (AMD EPYC, Intel Xeon).", "HSE06 single point, 6 runs (76 to 84 atoms): 12 to 41 s each on 16 vCPUs (AMD EPYC, Intel Xeon)."]}